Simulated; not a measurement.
{"series": "Adsorption of HNMe2 on α-Al₂O₃(0001)", "what_changes": "how the surface is ended", "about": "These values are gathered from the members' own records, and the series may have further members that aren't given here. A pair of members is compared in the methods that have both. The methods disagree on it if two put it in opposite orders, each by more than any stated margin, and it's otherwise too close to tell if one is within that margin. Signs are counted likewise. A percentage is null where the mean size is within the margin. Agreement between methods doesn't show that they're right.", "quantities": [{"quantity": "adsorption energy, in eV", "methods_and_checks": ["Plane-wave PAW DFT, with one adsorbate in a periodic slab's cell. A learned potential proposed the poses, r²SCAN+rVV10 relaxed the best, and the other functionals took its lowest structure, which they relaxed again on metals and left as it was elsewhere, so another form may be lower in them. Each value is for the lowest structure found in which the adsorbate stays whole, counted from the clean slab and the free adsorbate, and is negative for binding. A member that reacted in every start, or in effect in its lowest structure, is missing. Reactions weren't searched for and no barrier was calculated, so a member with no remark on a lower product may be only metastable too. Members can also differ in their cell, as each one's coverage shows, and unlike surfaces in their slab's thickness and in how fully they're ended."], "members": [{"member": "bare α-Al₂O₃(0001)", "note": "0.7 per nm²; N bonded to the surface's Al at 1.96 Å", "r²SCAN+rVV10": -2.2, "rev-vdW-DF2": -2.02, "RPBE-D3": -1.97, "HSE06-D3": -2.25, "ωB97M-V": -2.2}, {"member": "chlorinated α-Al₂O₃(0001), with 5.1 terminal Cl and 5.1 bridging OH per nm²", "note": "0.7 per nm²; N bonded to the surface's Al at 2.06 Å; the search also met a lower product of a reaction, at -2.11 eV in r²SCAN+rVV10; its class is unchecked against measurements; its own record has a doubt", "r²SCAN+rVV10": -1.1, "rev-vdW-DF2": -0.98, "RPBE-D3": -0.94, "HSE06-D3": -1.06, "ωB97M-V": -1.12}, {"member": "fluorinated α-Al₂O₃(0001), with 15.3 bridging F per nm²", "note": "0.7 per nm²; no bond to the surface; its class is unchecked against measurements", "r²SCAN+rVV10": -0.27, "rev-vdW-DF2": -0.23, "RPBE-D3": -0.28, "HSE06-D3": -0.3, "ωB97M-V": -0.28}, {"member": "fluorinated α-Al₂O₃(0001), with 5.1 terminal F and 5.1 bridging F per nm²", "note": "0.7 per nm²; N bonded to the surface's Al at 1.98 Å, hydrogen-bonded, with 1 Al–F bond of the slab opened; its class is unchecked against measurements", "r²SCAN+rVV10": -1.95, "rev-vdW-DF2": -1.73, "RPBE-D3": -1.63, "HSE06-D3": -1.87, "ωB97M-V": -1.94}, {"member": "hydroxylated α-Al₂O₃(0001), with 15.3 bridging OH per nm²", "note": "0.7 per nm²; hydrogen-bonded; its class is unchecked against measurements", "r²SCAN+rVV10": -0.63, "rev-vdW-DF2": -0.6, "RPBE-D3": -0.63, "HSE06-D3": -0.65, "ωB97M-V": -0.62}, {"member": "hydroxylated α-Al₂O₃(0001), with 5.1 terminal OH and 5.1 bridging OH per nm²", "note": "0.7 per nm²; N bonded to the surface's Al at 2.04 Å, with 1 O–H bond of the slab opened; the search also met a lower product of a reaction, at -1.95 eV in r²SCAN+rVV10; its class is unchecked against measurements", "r²SCAN+rVV10": -1.39, "rev-vdW-DF2": -1.23, "RPBE-D3": -1.21, "HSE06-D3": -1.3, "ωB97M-V": -1.36}], "agreement": {"margin": 0.05, "all methods": {"on_each_member's_sign": {"agree": 6, "disagree": 0}, "on_each_pair's_order": {"agree": 15, "disagree": 0}}, "rev-vdW-DF2 against r²SCAN+rVV10": {"on_each_member's_sign": {"agree": 6, "disagree": 0}, "on_each_pair's_order": {"agree": 15, "disagree": 0}, "mean_difference": 0.125, "mean_absolute_difference_as_percent_of_the_mean_size": 9.9, "mean_absolute_difference_in_changes_between_members_as_percent_of_their_mean_size": 10.1}, "RPBE-D3 against r²SCAN+rVV10": {"on_each_member's_sign": {"agree": 6, "disagree": 0}, "on_each_pair's_order": {"agree": 15, "disagree": 0}, "mean_difference": 0.147, "mean_absolute_difference_as_percent_of_the_mean_size": 11.9, "mean_absolute_difference_in_changes_between_members_as_percent_of_their_mean_size": 17.0}, "HSE06-D3 against r²SCAN+rVV10": {"on_each_member's_sign": {"agree": 6, "disagree": 0}, "on_each_pair's_order": {"agree": 15, "disagree": 0}, "mean_difference": 0.0183, "mean_absolute_difference_as_percent_of_the_mean_size": 4.1, "mean_absolute_difference_in_changes_between_members_as_percent_of_their_mean_size": 7.8}, "ωB97M-V against r²SCAN+rVV10": {"on_each_member's_sign": {"agree": 6, "disagree": 0}, "on_each_pair's_order": {"agree": 15, "disagree": 0}, "mean_difference": 0.00333, "mean_absolute_difference_as_percent_of_the_mean_size": 1.1, "mean_absolute_difference_in_changes_between_members_as_percent_of_their_mean_size": 2.3}}}]}